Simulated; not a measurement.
{"formula": "Ag2SiTe3", "space_group": "Cc", "property": "orbital make-up of the electronic states", "method": {"name": "r²SCAN+rVV10, with Löwdin's projections of the states", "program": "our DFT code", "known_error": "In our tests on 61 crystals, our DFT code and VASP agreed within 0.05 eV on a centre and 1 point on a share nine times in ten, but another choice of orbitals often changes a share by 10 to 60% of itself, and typically moves a centre by 0.1 eV, or by 0.3 for an early metal's d and 0.7 for a metal's p."}, "notes": ["Our DFT code projects the states on free atoms' orbitals, made orthogonal by Löwdin's method, and our own script averages over energy, so counts and shares are approximate.", "A shell's centre is the mean energy of the middle 80% of its filled states, over all its element's atoms, and its marks are the means around their 10% and 90% points. Its count includes its share of the bonds, so a formally empty shell has one too.", "Energies are from the valence-band top, and states are counted down to −12 eV, or −17 for Si 3p, Te 5s and Te 5p. A shell may have gaps between its marks, so its centre is a mean and needn't be a level. Weight in a distant band can pull a mark far out, and the centre too.", "The shares of the highest filled and the lowest empty state are means over any states that are degenerate with them. Those within 0.3 eV can differ, since a flatter band nearby can outweigh that state.", "The rest of the states lies in shells that aren't named, such as most elements' outer s, or in no orbital, as between the atoms. At the lowest empty state it is so large that the named shells are a poor description. Most metals' empty p shells aren't projected on, so their neighbours' counts and shares take in part of that weight.", "These states are calculated without spin–orbit coupling, which would split Te 5p.", "The remaining notes are on the crystal's structure and ground state.", "r²SCAN+rVV10 puts Cu's and Ag's filled d levels too high, so such a compound's gap is typically 0.6 to 1.1 eV too narrow, and can close.", "With spin–orbit coupling a gap in r²SCAN+rVV10 is usually too narrow, so it needn't be nearer the real one than the gap without."], "values": {"filled_shells": {"Ag 4d": {"electrons_per_atom": 9.9, "centre_eV": -4.03, "lower_mark_eV": -4.8, "upper_mark_eV": -2.4}, "Si 3p": {"electrons_per_atom": 2.5, "centre_eV": null, "lower_mark_eV": null, "upper_mark_eV": -2.1}, "Te 5s": {"electrons_per_atom": 1.8, "centre_eV": -11.46, "lower_mark_eV": -12.8, "upper_mark_eV": -6.2}, "Te 5p": {"electrons_per_atom": 4.5, "centre_eV": -2.94, "lower_mark_eV": -5.7, "upper_mark_eV": -0.6}}, "shares_within_0.3_eV_of_the_valence_band_top_percent": {"Te 5p": 76, "Ag 4d": 17, "Si 3p": 2, "Te 5s": 1, "the rest": 4}, "shares_within_0.3_eV_of_the_conduction_band_bottom_percent": {"Te 5p": 41, "Te 5s": 11, "Si 3p": 10, "Ag 4d": 2, "the rest": 36}, "shares_of_the_highest_filled_state_percent": {"Te 5p": 76, "Ag 4d": 16, "Si 3p": 2, "the rest": 5}, "shares_of_the_lowest_empty_state_percent": {"Te 5p": 28, "Te 5s": 20, "Si 3p": 6, "Ag 4d": 1, "the rest": 45}}, "structure": {"cell": {"a": 7.437, "b": 13.477, "c": 7.401, "beta": 105.96}, "sites": [["Ag", "4a", 0, 0.0955, 0], ["Ag", "4a", 0.0315, 0.2653, 0.5374], ["Si", "4a", 0.0414, 0.42, 0.0416], ["Te", "4a", 0.3875, 0.416, 0.1142], ["Te", "4a", 0.3984, 0.0695, 0.1768], ["Te", "4a", 0.4125, 0.2323, 0.6496]], "relaxed_in": "r²SCAN+rVV10", "starting_structure": "a guess, made by putting other elements into another crystal's structure, and relaxing or resizing it with learned potentials"}, "ground_state": {"method": "r²SCAN+rVV10", "program": "our DFT code", "energy_above_hull_meV_per_atom": 21, "magnetic_order": "none"}, "notes_on_the_results": {"notes": ["Part of Si 3p lies far down, among the s bands, which pull its lower mark down to −11.6 eV, and can pull its centre too, which comes out at −5.21 eV, so neither is given as a value.", "The remaining notes are on the crystal's structure and ground state.", "Another structure of this formula, one built by analogy with a form of Ag₂SiS₃, in space group P2_1/c, lies 6 meV per atom below the crystal."]}, "run_times": {"this_property": ["Our DFT code, r²SCAN+rVV10 single point with density of states (12 atoms, 100 k-points, 648-point k-mesh for the density of states): 47 s on 16 vCPUs (AMD EPYC)."]}}